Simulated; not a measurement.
{"material": "amorphous Si₇₀Sc₂₂Al₈ oxide", "family": "silicate, aluminate and oxynitride glasses", "design": {"Al": 8, "Mg": 0, "Sr": 0, "La": 0, "Y": 0, "Sc": 22, "Ta": 0, "Ti": 0, "nitrogen": 0}, "nominal_atomic_percent": {"Si": 24.56, "Sc": 7.72, "Al": 2.81, "O": 64.91}, "method": "One small cell of this glass, which a learned potential quenched from the melt. r²SCAN in the DFT code relaxed the atoms without spin, in a cell whose volume the potential had set, and HSE06 was run on the result. A gap lies between a cell's highest filled and lowest empty levels at Γ, so tail and defect states count. The formation energy is from the elements' crystals and O₂ and N₂ molecules, with no correction. The quench is many orders of magnitude faster than any real melt's, and the glass has no hydrogen or pores, so a deposited film may be denser or lighter. This composition may crystallise or unmix when it is really melted.", "check_against_measurements": "None of these values has been checked against measurements.", "atoms_in_the_cell": {"Al": 2, "O": 52, "Sc": 6, "Si": 20}, "shows_crystalline_order": false, "formation_energy_ev_per_atom": -3.052, "r2scan_gap_ev": 4.478, "hse06_gap_ev": 5.941, "relaxation": {"converged": true, "steps": 9, "energy_change_ev": -0.089, "largest_force_left_ev_per_angstrom": 0.028}, "structure_from_the_learned_potential": {"cubic_cell_side_angstrom": 10.469, "positions_angstrom": {"Al": [[4.576, 1.08, 7.232], [9.154, 0.391, 8.024]], "O": [[0.914, 7.862, 6.82], [2.149, 5.571, 4.805], [6.779, 3.891, 1.509], [5.325, 2.301, 8.334], [0.234, 6.557, 3.27], [8.051, 1.552, 1.392], [3.375, 3.152, 3.551], [2.306, 5.257, 2.213], [8.481, 4.437, 9.958], [3.707, 0.125, 10.16], [4.664, 8.064, 10.06], [9.832, 2.049, 8.158], [6.178, 1.907, 3.283], [8.561, 0.247, 9.631], [0.887, 3.021, 2.664], [3.58, 7.325, 7.081], [8.024, 9.792, 7.261], [4.414, 3.952, 6.424], [10.457, 1.354, 0.562], [3.004, 2.718, 1.163], [9.427, 3.273, 4.294], [8.452, 5.583, 4.448], [9.136, 9.547, 1.4], [1.248, 2.253, 5.176], [8.517, 7.122, 7.58], [7.01, 8.367, 9.213], [6.191, 7.971, 6.707], [2.955, 1.455, 7.781], [4.527, 9.696, 7.758], [1.835, 6.105, 8.607], [8.291, 7.54, 2.878], [6.712, 6.292, 0.394], [2.366, 8.649, 8.913], [5.325, 1.283, 5.682], [9.623, 9.241, 5.109], [6.18, 4.873, 8.228], [6.97, 3.469, 5.183], [7.655, 9.918, 3.458], [6.56, 8.746, 1.319], [8.908, 5.339, 1.808], [0.235, 10.399, 7.136], [8.955, 4.28, 6.715], [3.695, 4.159, 8.972], [1.77, 9.603, 5.097], [3.368, 10.275, 3.098], [7.956, 1.089, 5.284], [5.387, 1.77, 0.915], [2.592, 7.737, 3.347], [4.275, 8.898, 5.129], [1.693, 3.887, 7.21], [1.249, 3.792, 9.767], [10.004, 0.863, 3.647]], "Sc": [[8.083, 5.301, 8.089], [3.837, 2.06, 9.908], [1.127, 1.876, 7.173], [10.002, 2.93, 9.958], [2.759, 3.859, 5.42], [4.12, 1.475, 2.558]], "Si": [[6.229, 7.828, 0.019], [2.122, 7.467, 7.825], [4.985, 3.895, 7.904], [9.143, 6.229, 3.152], [8.461, 4.154, 5.212], [1.831, 6.298, 3.423], [3.803, 9.257, 9.335], [8.828, 0.018, 4.415], [0.501, 9.222, 6.026], [6.59, 1.919, 4.921], [9.105, 0.51, 0.633], [6.676, 2.287, 1.715], [7.497, 8.343, 7.66], [2.096, 4.526, 8.634], [7.891, 8.921, 2.225], [4.671, 8.422, 6.599], [2.989, 9.114, 4.124], [7.686, 5.033, 0.795], [0.184, 2.319, 3.946], [2.358, 3.632, 2.33]]}}, "structure_relaxed_by_dft": {"cubic_cell_side_angstrom": 10.469, "positions_angstrom": {"Al": [[4.586, 1.097, 7.261], [9.167, 0.397, 8.051]], "O": [[0.908, 7.858, 6.826], [2.176, 5.593, 4.801], [6.768, 3.882, 1.498], [5.342, 2.303, 8.374], [0.227, 6.52, 3.293], [8.05, 1.562, 1.415], [3.346, 3.158, 3.556], [2.294, 5.256, 2.201], [8.471, 4.419, 9.949], [3.757, 0.112, 10.142], [4.691, 8.051, 10.027], [9.884, 2.042, 8.179], [6.161, 1.897, 3.292], [8.527, 0.317, 9.645], [0.869, 3.053, 2.689], [3.583, 7.347, 7.054], [8.032, 9.808, 7.272], [4.404, 3.895, 6.44], [10.454, 1.381, 0.56], [2.972, 2.69, 1.175], [9.414, 3.269, 4.324], [8.411, 5.587, 4.442], [9.144, 9.557, 1.376], [1.254, 2.265, 5.179], [8.521, 7.12, 7.515], [7.061, 8.342, 9.202], [6.195, 7.992, 6.693], [2.966, 1.439, 7.826], [4.533, 9.703, 7.744], [1.859, 6.105, 8.588], [8.309, 7.523, 2.82], [6.76, 6.296, 0.373], [2.378, 8.659, 8.9], [5.338, 1.27, 5.704], [9.614, 9.222, 5.112], [6.154, 4.911, 8.205], [6.955, 3.458, 5.193], [7.664, 9.904, 3.438], [6.572, 8.751, 1.292], [8.909, 5.289, 1.816], [0.23, 10.393, 7.14], [8.896, 4.303, 6.731], [3.693, 4.125, 8.989], [1.763, 9.598, 5.115], [3.331, 10.307, 3.116], [7.959, 1.078, 5.261], [5.366, 1.761, 0.953], [2.566, 7.75, 3.332], [4.275, 8.91, 5.096], [1.701, 3.864, 7.223], [1.24, 3.826, 9.788], [10.019, 0.854, 3.669]], "Sc": [[8.052, 5.331, 8.102], [3.844, 2.047, 9.931], [1.149, 1.856, 7.163], [10.002, 2.946, 9.952], [2.754, 3.885, 5.435], [4.099, 1.5, 2.593]], "Si": [[6.255, 7.821, 10.465], [2.137, 7.473, 7.811], [4.988, 3.891, 7.916], [9.133, 6.202, 3.141], [8.433, 4.169, 5.223], [1.829, 6.296, 3.415], [3.827, 9.245, 9.318], [8.831, 0.001, 4.403], [0.489, 9.217, 6.036], [6.592, 1.91, 4.923], [9.106, 0.531, 0.639], [6.669, 2.285, 1.729], [7.512, 8.345, 7.634], [2.107, 4.517, 8.641], [7.907, 8.91, 2.193], [4.678, 8.436, 6.57], [2.966, 9.119, 4.117], [7.693, 5.014, 0.788], [0.177, 2.325, 3.959], [2.341, 3.636, 2.329]]}}, "run_times": ["a learned potential's quench at 7 K/ps in LAMMPS, 4 melts to a run, 4 runs (399 atoms): 3,560 to 4,091 s each on 4 vCPUs (AMD EPYC).", "a learned potential's quench of 6 small cells in LAMMPS (80 atoms): 179 s on 4 vCPUs (AMD EPYC).", "r²SCAN relaxation, 6 runs (77 to 82 atoms): 65 to 81 s each on 16 vCPUs (Intel Xeon).", "r²SCAN single point, 6 runs (77 to 82 atoms): 7 to 13 s each on 16 vCPUs (Intel Xeon).", "HSE06 single point, 6 runs (77 to 82 atoms): 14 to 32 s each on 16 vCPUs (Intel Xeon)."]}